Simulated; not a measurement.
{"formula": "Mg4Pt15Sn", "space_group": "P4/mmm", "property": "orbital make-up of the electronic states", "method": {"name": "r²SCAN, with Löwdin's projections of the states", "program": "our DFT code", "known_error": "In our tests on 61 crystals, our DFT code and VASP agreed within 0.05 eV on a centre and 1 point on a share nine times in ten, but another choice of orbitals often changes a share by 10 to 60% of itself, and typically moves a centre by 0.1 eV, or by 0.3 for an early metal's d and 0.7 for a metal's p."}, "notes": ["Our DFT code projects the states on free atoms' orbitals, made orthogonal by Löwdin's method, and our own script averages over energy, so counts and shares are approximate.", "A shell's centre is the mean energy of the middle 80% of its filled states, over all its element's atoms, and its marks are the means around their 10% and 90% points. Its count includes its share of the bonds, so a formally empty shell has one too.", "Energies are from the Fermi level, and states are counted down to −12 eV, or −17 for Sn 5s and Sn 5p. A shell may have gaps between its marks, so its centre is a mean and needn't be a level. Weight in a distant band can pull a mark far out, and the centre too.", "Densities of states are of both spins, and are converged to about 5%, except beside narrow peaks and in dips. Those at the Fermi level are averaged over about 0.1 eV, so beside a steep edge they take in its tail.", "The rest of the states lies in shells that aren't named, such as most elements' outer s, or in no orbital, as between the atoms. Most metals' empty p shells aren't projected on, so their neighbours' counts and shares take in part of that weight.", "These states are calculated without spin–orbit coupling, which would split Pt 5d and Sn 5p."], "values": {"filled_shells": {"Pt 5d": {"electrons_per_atom": 9.1, "centre_eV": -3.32, "lower_mark_eV": -5.6, "upper_mark_eV": -1.1}, "Sn 5s": {"electrons_per_atom": 1.5, "centre_eV": -7.77, "lower_mark_eV": -10.7, "upper_mark_eV": -0.8}, "Sn 5p": {"electrons_per_atom": 2.5, "centre_eV": -5.21, "lower_mark_eV": -7.7, "upper_mark_eV": -1.6}}, "states_at_the_fermi_level_per_eV_per_atom": 0.82, "mean_states_per_eV_per_atom_in_ranges_from_the_fermi_level": {"−1.5 to 0 eV": 0.86, "−0.3 to 0 eV": 0.78, "0 to 0.3 eV": 0.72, "0 to 1.5 eV": 0.31}, "shares_at_the_fermi_level_percent": {"Pt 5d": 78, "Sn 5p": 1, "the rest": 20}, "states_at_the_fermi_level_per_eV_per_atom_of_its_element": {"Pt 5d": 0.86, "Sn 5s": 0.081, "Sn 5p": 0.16}}, "structure": {"cell": {"a": 3.945, "c": 19.762}, "sites": [["Mg", "2g", 0, 0, 0.2037], ["Mg", "2g", 0, 0, 0.4009], ["Pt", "1c", 0.5, 0.5, 0], ["Pt", "2e", 0, 0.5, 0.5], ["Pt", "2h", 0.5, 0.5, 0.2032], ["Pt", "2h", 0.5, 0.5, 0.401], ["Pt", "4i", 0, 0.5, 0.1047], ["Pt", "4i", 0, 0.5, 0.3022], ["Sn", "1a", 0, 0, 0]], "relaxed_in": "r²SCAN", "starting_structure": "a guess, made by putting other elements into another crystal's structure, and relaxing or resizing it with learned potentials"}, "ground_state": {"method": "r²SCAN", "program": "our DFT code", "energy_above_hull_meV_per_atom": 2, "magnetic_order": "none"}, "notes_on_the_results": {"notes": ["Within 1.5 eV of the Fermi level the density of states, per eV and atom and averaged over about 0.1 eV, is highest (1.68) at the lower end of that range. Within 1.5 eV of the Fermi level it is lowest (0.11) at +1.30 eV."]}, "run_times": {"this_property": ["Our DFT code, r²SCAN single point with density of states (20 atoms, 243 k-points, 1,156-point k-mesh for the density of states): 81 s on 16 vCPUs (Intel Xeon)."]}}